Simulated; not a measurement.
{"formula": "La2Sc2Pt2O", "space_group": "I4/mmm", "property": "plasma frequency and Fermi velocity", "method": {"name": "r²SCAN", "program": "The DFT code and BoltzTraP2 26.3.1", "known_error": "In our tests on 28 metals, its plasma frequencies missed the measured ones by 13% in the median and were mostly too high, most of all in the magnets Fe and FeSn, at 1.7 and 2.6 times the measured."}, "notes": ["BoltzTraP2 interpolated the bands from 330 irreducible k-points. The sums over the Fermi surface are at 300 K, without spin–orbit coupling. The plasma frequency is Drude's, unscreened. All electrons are taken to have one mean free path λ, which isn't calculated. Correlations that make electrons heavier are left out."], "values": {"plasma_frequency_eV": 3.52, "rms_fermi_velocity_1e5_m_per_s": 4.02, "resistivity_times_mean_free_path_1e-16_ohm_m2": 16.8, "lowest_plasma_frequency_eV": 3.34, "highest_plasma_frequency_eV": 3.61, "resistivity_times_mean_free_path_along_best_axis_1e-16_ohm_m2": 16.6, "resistivity_times_mean_free_path_along_worst_axis_1e-16_ohm_m2": 17.2}, "structure": {"cell": {"a": 4.425, "c": 14.878}, "sites": [["La", "4e", 0, 0, 0.1798], ["Sc", "4c", 0, 0.5, 0], ["Pt", "4e", 0, 0, 0.3791], ["O", "2a", 0, 0, 0]], "relaxed_in": "r²SCAN", "starting_structure": "a guess, made by putting other elements into another crystal's structure, and relaxing or resizing it with learned potentials"}, "ground_state": {"method": "r²SCAN", "program": "dft", "energy_above_hull_meV_per_atom": 0, "magnetic_order": "none"}, "notes_on_the_results": {"notes": ["The plasma frequency is 3.61 eV in the ab plane and 3.34 along c, with a root mean square of 3.52. On their own k-mesh, these sums have 0.61 states per eV and atom at the Fermi level.", "The resistivity times λ is 16.6 × 10⁻¹⁶ Ω m² in the ab plane and 17.2 along c, with a harmonic mean of 16.8."]}, "run_times": {"this_property": ["r²SCAN single point with band energies, 2 runs (7 atoms, 400 k-points): 15 s (bands at 60 k-points) and 22 s (bands at 161 k-points) on 4 vCPUs (AMD EPYC).", "r²SCAN single point with band energies, 3 runs (7 atoms, 400 k-points): from 10 s to 15 s (both of those: bands at 320 k-points) on 16 vCPUs (AMD EPYC), summing to 39 s.", "BoltzTraP2, band interpolation and Boltzmann transport, 3 runs (7 atoms, 4 bands): from 4 s (60 irreducible k-points) to 4 s (330 irreducible k-points) on 4 vCPUs (AMD EPYC), summing to 12 s.", "Together these used 14 vCPU-minutes."]}}